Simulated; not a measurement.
{"formula": "Ti8Ni3Ag", "space_group": "P4/mmm", "property": "magnetic ground state among collinear orders", "method": {"name": "r²SCAN", "program": "dft", "known_error": "On metals of V to Ni other than oxides and halides in our tests, it told rightly whether a magnet has a net moment or is an antiferromagnet in 82 of 96, made strong magnets' net moments 14% too large on average, and gave moments to 13 of 22 that have no magnetic order. Its competing phases and elements may have used any of our builds. Put on one zero, their energies agreed within 0.13 meV per atom in nine of ten, but about one magnetic run in fifty ended in another state."}, "notes": ["The moments are spins alone, and a site's is that within a sphere whose radius is about 0.4 of its atom's shortest bond.", "A label such as Ti1 counts that element's sites, in the structure's order.", "Plain r²SCAN's moments in the antiferromagnetic metals that we tested were about right where the measured ones are large, but 1 to 2 μB too high where those are about 2 μB or less. Plain r²SCAN also gives moments, small or large, to many metals that have no magnetic order."], "caution": "Some of these results are doubtful; see the notes after them.", "values": {"magnetic_order": "antiferromagnetic", "kind_of_order_is_decided_in_this_method": false, "net_moment_μB_per_formula_unit": 0.0, "site_moments_μB": {"Ti1": [0.03, -0.03], "Ti3": [0.07, -0.07], "Ti4": [0.11, -0.11], "Ni1": [0.13, -0.13], "Ni2": [0.23, -0.23]}, "list_of_orders": [{"order": "the ground state's order (spins opposed in all of the Ni2–Ni2 pairs at 2.98 Å)", "energy_meV_per_magnetic_atom": -0.9}, {"order": "no moments", "energy_meV_per_magnetic_atom": 0}]}, "structure": {"cell": {"a": 2.978, "c": 20.474}, "sites": [["Ti", "2g", 0, 0, 0.1634], ["Ti", "2g", 0, 0, 0.313], ["Ti", "2h", 0.5, 0.5, 0.0748], ["Ti", "2h", 0.5, 0.5, 0.4025], ["Ni", "1a", 0, 0, 0], ["Ni", "2h", 0.5, 0.5, 0.2389], ["Ag", "1b", 0, 0, 0.5]], "relaxed_in": "r²SCAN", "starting_structure": "a guess, made by putting other elements into another crystal's structure, and relaxing or resizing it with learned potentials"}, "ground_state": {"method": "r²SCAN", "program": "dft", "energy_above_hull_meV_per_atom": 0}, "notes_on_the_results": {"notes": ["By their coarse meshes of k-points, the list's energies can be several meV off.", "The magnetic order is undecided, since the lowest states are too close to rank with confidence. The values are for one of them. Spins are opposed in all of the Ni1–Ni1 pairs at 2.98 Å and in all of the Ni2–Ni2 pairs at 2.98 Å. The spins form (112) layers 1.0 Å apart, two up and two down. Only some starts reach its moments, and DFT often gives such a metal moments that the real one lacks, so this one's may not be real.", "This is the lowest state found from nine collinear starts. The list's distances and energies, per Ni, are from rougher runs with fewer k-points, on the structure relaxed from parallel spins. With the two compared states relaxed and with the full k-points, this state lies 1.3 meV per Ni below the state without moments."]}}